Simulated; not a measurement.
{"material": "P4/mmm TiAlN₂(001) [rock salt (100)] on P2₁2₁2₁ GeF₂(011)", "family": "metals on semiconductors and insulators", "design": {"substrate": "GeF2", "film": "TiAlN2", "fit": 1}, "method": "One abrupt interface between two stoichiometric slabs in vacuum, at 0 K, with the film strained to the substrate. Indices are on the axes of each space group's standard setting. Each crystal was relaxed beforehand in r²SCAN+rVV10 in VASP. The learned potential PET-MAD ranked its faces and endings, and with D3 chose the arrangement, and but for magnetic metals and some other magnets set the film's thinning and inner displacements and each slab's far face, which DFT holds as they are. r²SCAN+rVV10 in our DFT code (PAW, 480 eV, dipole correction) relaxed up to 6 Å on each side of the interface, and the same atoms of each slab alone, for up to three pairs of endings. The values are those of the pair with the highest work of separation less the cost of its two cuts, which is the potential's less what the bare slabs gain in DFT. Band edges are those of the unstrained bulk crystals in HSE06, plus any spin–orbit shift from r²SCAN in VASP, lined up by the atoms' potentials in each slab's middle, and followed to the interface along any field there.", "check_against_measurements": {"summary": "The barriers were compared with published measurements on 249 pairs, whatever face was measured and with a pair's two barriers related by its measured gap, and were 0.45 eV off for electrons and 0.53 for holes (root mean square), with the largest misses on wide gaps. Their differences between two substrates under one metal beat predicting none, though for electrons only narrowly without the gaps of over 5 eV, but those between two metals on one substrate didn't: they were 0.44 eV off against 0.38, though 70% of those measured at 0.2 eV or more had the right sign. The works were compared with those of 62 pairs, mostly from liquid drops on ceramics or glass and then raised by 28% (the median by which the solid metals' calculated surface energies exceed their liquids' measured surface tensions), and were 0.76 J/m² too high on average, most of all on nitrides, SiC and diamond, and their differences were worse than predicting none (1.04 against 0.54 J/m²). The dipole is unchecked. Where two metals' barriers were calculated to differ by 0.65 eV or more, the measured difference was typically a third of that, so a ranking of metals is the calculation's, and may not hold in real contacts. The 25 electron barriers that were calculated at 0.6 eV or less, with 1.5 eV or more for holes, were 0.5 eV too low on average. About a fifth of the library was added after this comparison: most of its magnets, ordered alloys and semimetals, every crystal of over 24 atoms, and those with Pr, Nd or a noble gas. Eleven electron barriers with those metals, seven of them Cr's, were then 0.77 eV off, or 0.43 without Cr on BN, which was 2.2 eV too low. Three more were stopped unfinished.", "properties": {"electron barrier": {"bar": "missed, with an error in a change of substrate of 0.63 eV, against a bar of 0.40 and 1.31 for predicting no change", "least_change_taken_as_resolved": "0.65 eV"}, "hole barrier": {"bar": "missed, with an error in a change of substrate of 0.80 eV, against a bar of 0.40 and 1.71 for predicting no change", "least_change_taken_as_resolved": "0.8 eV"}}, "failed": {"a barrier's change between two metals on one substrate": "an error of 0.44 eV, against a bar of 0.40 and 0.38 for predicting no change", "work of separation": "an error in a change of 1.04 J/m², against a bar of 0.45 and 0.54 for predicting no change"}}, "known_limit": "Against measurements of liquid metals on crystals with a gap, this method's works of separation did worse than predicting no change. They are those of ideal, clean faces, and can be many times the measured ones, above all on diamond, SiC and nitrides.", "warnings": ["Under this face, TiAlN₂'s ordered cell has planes with unlike shares of Al and Ti, where a random alloy's are alike. So its bare levels and the values belong to this ordering and ending, and needn't be the alloy's.", "TiAlN₂ is a small ordered cell, which stands for a crystal whose mixed atoms are usually disordered.", "Nothing tests how far the two crystals would react in time, or whether this interface could be grown. Other faces, endings or oxygen contents can give very different values."], "caution": "Some of these results are doubtful; see the notes after them.", "substrate": {"formula": "GeF2", "space_group": "P2_12_12_1", "lattice_lengths_A": [4.41, 5.09, 7.952], "face": "(011)", "cells_in_the_ending": 1, "outer_planes_before_relaxing": "GeF, F at 0.4 Å, F₂ at 0.9 Å, Ge at 1.1 Å", "on_the_relaxed_bare_face": "each element's outermost atom lies at a depth of 0.0 Å for Ge and 0.1 Å for F", "hse06_gap_eV": 5.14, "r2scan_rvv10_gap_without_spin_orbit_coupling_eV": 4.42, "spin_orbit_coupling_included": true, "bare_ionisation_energy_eV": 7.41, "bare_electron_affinity_eV": 2.27}, "film": {"formula": "TiAlN2", "space_group": "P4/mmm", "lattice_lengths_A": [2.923, 2.923, 4.207], "face": "(001)", "cells_in_the_ending": 1, "outer_planes_before_relaxing": "AlN, TiN at 2.1 Å", "on_the_relaxed_bare_face": "each element's outermost atom lies at a depth of 0.0 Å for N, 0.1 Å for Al and 2.2 Å for Ti", "note": "The lattice lengths are the unstrained crystal's, and the bare levels the strained film's.", "bare_work_function_eV": 2.52}, "fit": "10 cells of TiAlN₂(001) on 2 of GeF₂(011), with [3-10] along [100], in 83.3 Å² and 240 atoms; the film is strained by +2.1% and −4.6% in the plane and +1.2% along its normal", "values": {"electron_barrier_eV": 1.19, "hole_barrier_eV": 3.96, "work_of_separation_J_per_m2": 1.47, "shortest_distance_across_A": 1.73, "interface_dipole_eV": -0.94}, "standard_errors": {}, "definitions": {"electron_barrier_eV": "The substrate's conduction edge less the Fermi level.", "hole_barrier_eV": "The Fermi level less the substrate's valence edge.", "work_of_separation_J_per_m2": "The energy to part the interface into two relaxed slabs, with the film still strained.", "shortest_distance_across_A": "The shortest distance between an atom of the substrate and one of the film.", "interface_dipole_eV": "How far joining raises the film's levels against the substrate's, from where a common vacuum level puts them."}, "search": ["the learned potential PET-MAD, with D3's dispersion, relaxed 32 placings of 2 pairs of endings, and has a work of separation of 1.16 J/m² for this one", "GeF₂ ends, before relaxing and in one cell of its face, in GeF, F at 0.4 Å, F₂ at 0.9 Å, Ge at 1.1 Å", "TiAlN₂ ends, before relaxing and in one cell of its face, in AlN, TiN at 2.1 Å", "TiAlN₂'s indices are on its ordered cell's axes, and its (001) is the (100) face of its parent rock salt"], "other_endings": ["in the same DFT with TiAlN₂ ending in TiN, AlN at 2.1 Å, which ranks 0.08 J/m² behind: electron barrier 1.27 eV, hole barrier 3.88 eV, dipole −1.88 eV and work of separation 1.39 J/m², with a bare work function of 1.65 eV for TiAlN₂ and N–Ge nearest across (its joined cell's furthest atom, of F, moved 1.29 Å; less sure, for a rearranged joined cell and the start of a reaction or of mixing)"], "bonding": "shortest distance across 1.73 Å (Al–F, the film's atom first); contacts within 1.17 times their covalent radii and 0.7 Å of both atoms' shortest: Al–F 7.2 per nm² at 1.73–1.83 Å, Al–Ge 3.6 per nm² at 2.56–2.76 Å", "structure": {"cell_A": [[8.82, 0.0, 0.0], [0.0, 9.442, 0.0], [0.0, 0.0, 46.08]], "symbols": "Ge F F F F Ge Ge F F F F Ge Ge F F F F Ge Ge F F F F Ge Ge F F F F Ge Ge F F F F Ge Ge F F F F Ge Ge F F F F Ge Ge F F F F Ge Ge F F F F Ge Ge F F F F Ge Ge F F F F Ge Ge F F F F Ge Ge F F F F Ge Ge F F F F Ge Ge F F F F Ge Ge F F F F Ge Ge F F F F Ge Ge F F F F Ge Ge F F F F Ge Ti N Al N Ti N Al N Ti N Al N Ti N Al N Ti N Al N Ti N Al N Ti N Al N Ti N Al N Ti N Al N Ti N Al N Ti N Al N Ti N Al N Ti N Al N Ti N Al N Ti N Al N Ti N Al N Ti N Al N Ti N Al N Ti N Al N Ti N Al N Ti N Al N Ti N Al N Ti N Al N Ti N Al N Ti N Al N Ti N Al N Ti N Al N Ti N Al N Ti N Al N Ti N Al N", "substrate_atoms": 120, "positions_from_the_learned_potential_A": [[1.31, 5.54, 6.59], [0.35, 3.98, 6.63], [1.91, 8.5, 6.8], [0.21, 1.14, 7.13], [4.38, 6.39, 7.52], [3.22, 2.32, 7.49], [1.01, 8.97, 8.25], [2.07, 5.08, 8.4], [2.42, 0.84, 8.67], [4.08, 2.85, 9.08], [2.61, 7.48, 9.38], [3.39, 5.87, 9.62], [1.1, 2.68, 10.73], [0.31, 1.01, 11.01], [1.89, 5.62, 11.17], [0.18, 7.77, 11.52], [4.23, 3.47, 11.8], [3.28, 9.05, 11.83], [1.08, 6.04, 12.83], [2.03, 2.18, 12.87], [2.38, 7.33, 13.14], [4.1, 0.06, 13.49], [2.52, 4.69, 13.62], [3.33, 3.0, 13.91], [1.13, 9.35, 15.04], [0.31, 7.66, 15.34], [1.89, 2.85, 15.47], [0.18, 5.02, 15.81], [4.23, 0.73, 16.08], [3.28, 6.31, 16.12], [1.08, 3.3, 17.12], [2.03, 8.88, 17.16], [2.38, 4.58, 17.43], [4.1, 6.75, 17.78], [2.52, 1.95, 17.91], [3.33, 0.26, 18.2], [1.13, 6.6, 19.33], [0.31, 4.91, 19.62], [1.89, 0.11, 19.75], [0.18, 2.28, 20.1], [4.23, 7.42, 20.37], [3.28, 3.56, 20.41], [1.08, 0.55, 21.41], [2.03, 6.13, 21.45], [2.35, 1.78, 21.82], [4.13, 3.92, 22.07], [2.5, 8.54, 22.32], [3.42, 6.93, 22.4], [1.12, 4.01, 23.65], [0.5, 2.34, 24.59], [2.06, 6.54, 24.26], [8.15, 0.08, 24.36], [3.95, 4.22, 24.7], [3.27, 1.19, 24.99], [0.85, 7.54, 25.26], [2.51, 4.27, 27.07], [2.33, 8.92, 25.23], [3.39, 1.39, 26.92], [1.57, 7.01, 27.0], [3.96, 5.63, 26.85], [5.72, 5.54, 6.59], [4.76, 3.98, 6.63], [6.32, 8.5, 6.8], [4.62, 1.14, 7.13], [8.79, 6.39, 7.52], [7.63, 2.32, 7.49], [5.42, 8.97, 8.25], [6.48, 5.08, 8.4], [6.83, 0.84, 8.67], [8.49, 2.85, 9.08], [7.02, 7.48, 9.38], [7.8, 5.87, 9.62], [5.51, 2.68, 10.73], [4.72, 1.01, 11.01], [6.3, 5.62, 11.17], [4.59, 7.77, 11.52], [8.64, 3.47, 11.8], [7.69, 9.05, 11.83], [5.49, 6.04, 12.83], [6.44, 2.18, 12.87], [6.79, 7.33, 13.14], [8.51, 0.06, 13.49], [6.93, 4.69, 13.62], [7.74, 3.0, 13.91], [5.54, 9.35, 15.04], [4.72, 7.66, 15.34], [6.3, 2.85, 15.47], [4.59, 5.02, 15.81], [8.64, 0.73, 16.08], [7.69, 6.31, 16.12], [5.49, 3.3, 17.12], [6.44, 8.88, 17.16], [6.79, 4.58, 17.43], [8.51, 6.75, 17.78], [6.93, 1.95, 17.91], [7.74, 0.26, 18.2], [5.54, 6.6, 19.33], [4.72, 4.91, 19.62], [6.3, 0.11, 19.75], [4.59, 2.28, 20.1], [8.64, 7.42, 20.37], [7.69, 3.56, 20.41], [5.49, 0.55, 21.41], [6.44, 6.13, 21.45], [6.82, 1.78, 21.66], [8.55, 3.89, 22.19], [6.87, 8.55, 22.16], [7.81, 6.99, 22.29], [5.47, 4.09, 23.72], [5.47, 2.29, 23.99], [6.08, 7.22, 25.11], [4.87, 0.06, 25.21], [8.72, 4.88, 24.7], [7.89, 1.36, 25.55], [5.16, 8.01, 26.38], [6.27, 4.03, 26.04], [6.81, 8.87, 27.01], [0.54, 0.55, 26.87], [7.73, 6.01, 27.11], [7.8, 4.12, 26.96], [6.02, 7.04, 39.43], [6.9, 8.93, 39.49], [6.9, 8.93, 37.41], [6.02, 7.04, 37.4], [6.02, 7.04, 35.31], [6.9, 8.93, 35.31], [6.9, 8.93, 33.21], [6.01, 7.04, 33.21], [6.02, 7.05, 31.08], [6.9, 8.93, 31.15], [6.91, 8.96, 28.88], [6.02, 7.07, 29.03], [6.9, 4.21, 39.43], [7.78, 6.1, 39.49], [7.78, 6.1, 37.41], [6.9, 4.21, 37.4], [6.9, 4.21, 35.31], [7.79, 6.1, 35.31], [7.79, 6.11, 33.2], [6.9, 4.22, 33.2], [6.9, 4.22, 31.12], [7.79, 6.11, 31.11], [7.82, 6.23, 28.95], [6.9, 4.14, 28.89], [7.78, 1.38, 39.43], [8.67, 3.27, 39.49], [8.67, 3.27, 37.41], [7.78, 1.38, 37.4], [7.79, 1.38, 35.31], [8.67, 3.27, 35.31], [8.67, 3.27, 33.2], [7.78, 1.38, 33.23], [7.79, 1.34, 31.12], [8.67, 3.26, 31.14], [8.69, 3.19, 29.12], [7.76, 1.39, 29.0], [3.37, 6.1, 39.43], [4.26, 7.99, 39.49], [4.26, 7.99, 37.41], [3.37, 6.1, 37.4], [3.38, 6.1, 35.31], [4.26, 7.99, 35.31], [4.25, 7.98, 33.2], [3.38, 6.1, 33.2], [3.36, 6.1, 31.06], [4.25, 7.99, 31.11], [4.26, 8.05, 29.04], [3.38, 6.17, 28.9], [4.25, 3.27, 39.43], [5.14, 5.16, 39.49], [5.14, 5.16, 37.41], [4.26, 3.27, 37.4], [4.26, 3.27, 35.31], [5.14, 5.15, 35.31], [5.13, 5.16, 33.2], [4.26, 3.28, 33.22], [4.24, 3.26, 31.08], [5.14, 5.15, 31.08], [5.16, 5.1, 28.99], [4.25, 3.21, 29.03], [5.14, 0.43, 39.43], [6.02, 2.32, 39.49], [6.02, 2.32, 37.41], [5.14, 0.43, 37.4], [5.14, 0.43, 35.31], [6.02, 2.32, 35.31], [6.02, 2.32, 33.2], [5.14, 0.43, 33.23], [5.12, 0.43, 31.12], [6.02, 2.32, 31.14], [5.99, 2.27, 29.08], [5.13, 0.45, 29.01], [0.73, 5.16, 39.43], [1.61, 7.04, 39.49], [1.61, 7.04, 37.41], [0.73, 5.16, 37.4], [0.73, 5.15, 35.31], [1.61, 7.04, 35.31], [1.61, 7.05, 33.2], [0.73, 5.16, 33.22], [0.74, 5.18, 31.06], [1.61, 7.05, 31.12], [1.61, 7.11, 28.82], [0.7, 5.14, 29.05], [1.61, 2.32, 39.43], [2.49, 4.21, 39.49], [2.49, 4.21, 37.41], [1.61, 2.32, 37.4], [1.61, 2.32, 35.31], [2.49, 4.21, 35.31], [2.49, 4.21, 33.2], [1.61, 2.33, 33.23], [1.62, 2.29, 31.11], [2.49, 4.21, 31.12], [2.43, 4.12, 28.86], [1.6, 2.3, 28.99], [2.49, 8.93, 39.43], [3.37, 1.38, 39.49], [3.37, 1.38, 37.41], [2.49, 8.93, 37.4], [2.49, 8.93, 35.31], [3.38, 1.38, 35.31], [3.37, 1.38, 33.21], [2.5, 8.92, 33.23], [2.47, 8.95, 31.08], [3.37, 1.37, 31.19], [3.37, 1.37, 28.76], [2.49, 8.96, 28.96], [8.66, 7.99, 39.43], [0.73, 0.43, 39.49], [0.73, 0.43, 37.41], [8.67, 7.99, 37.4], [8.67, 7.99, 35.31], [0.73, 0.43, 35.31], [0.73, 0.43, 33.22], [8.66, 7.98, 33.23], [8.68, 8.01, 31.08], [0.73, 0.43, 31.2], [0.72, 0.46, 28.68], [8.67, 8.03, 28.99]], "relaxed_positions_A": [[1.31, 5.54, 6.59], [0.35, 3.98, 6.63], [1.91, 8.5, 6.8], [0.21, 1.14, 7.13], [4.38, 6.39, 7.52], [3.22, 2.32, 7.49], [1.01, 8.97, 8.25], [2.07, 5.08, 8.4], [2.42, 0.84, 8.67], [4.08, 2.85, 9.08], [2.61, 7.48, 9.38], [3.39, 5.87, 9.62], [1.1, 2.68, 10.73], [0.31, 1.01, 11.01], [1.89, 5.62, 11.17], [0.18, 7.77, 11.52], [4.23, 3.47, 11.8], [3.28, 9.05, 11.83], [1.08, 6.04, 12.83], [2.03, 2.18, 12.87], [2.38, 7.33, 13.14], [4.1, 0.06, 13.49], [2.52, 4.69, 13.62], [3.33, 3.0, 13.91], [1.13, 9.35, 15.04], [0.31, 7.66, 15.34], [1.89, 2.85, 15.47], [0.18, 5.02, 15.81], [4.23, 0.73, 16.08], [3.28, 6.31, 16.12], [1.08, 3.3, 17.12], [2.03, 8.88, 17.16], [2.38, 4.58, 17.43], [4.1, 6.75, 17.78], [2.52, 1.95, 17.91], [3.33, 0.26, 18.2], [1.13, 6.6, 19.33], [0.31, 4.91, 19.62], [1.89, 0.11, 19.75], [0.18, 2.28, 20.1], [4.23, 7.42, 20.37], [3.28, 3.56, 20.41], [1.08, 0.55, 21.41], [2.03, 6.13, 21.45], [2.34, 1.85, 21.74], [4.08, 4.0, 22.06], [2.47, 8.62, 22.21], [3.18, 6.94, 22.69], [1.24, 3.73, 23.47], [0.43, 2.25, 24.01], [1.72, 6.65, 23.97], [7.64, -0.03, 24.52], [4.09, 4.29, 24.81], [3.6, 0.64, 25.05], [0.47, 7.68, 25.29], [2.53, 4.32, 26.96], [1.52, 9.05, 24.77], [3.23, 1.31, 26.92], [1.6, 7.07, 26.95], [4.19, 5.43, 26.55], [5.72, 5.54, 6.59], [4.76, 3.98, 6.63], [6.32, 8.5, 6.8], [4.62, 1.14, 7.13], [8.79, 6.39, 7.52], [7.63, 2.32, 7.49], [5.42, 8.97, 8.25], [6.48, 5.08, 8.4], [6.83, 0.84, 8.67], [8.49, 2.85, 9.08], [7.02, 7.48, 9.38], [7.8, 5.87, 9.62], [5.51, 2.68, 10.73], [4.72, 1.01, 11.01], [6.3, 5.62, 11.17], [4.59, 7.77, 11.52], [8.64, 3.47, 11.8], [7.69, 9.05, 11.83], [5.49, 6.04, 12.83], [6.44, 2.18, 12.87], [6.79, 7.33, 13.14], [8.51, 0.06, 13.49], [6.93, 4.69, 13.62], [7.74, 3.0, 13.91], [5.54, 9.35, 15.04], [4.72, 7.66, 15.34], [6.3, 2.85, 15.47], [4.59, 5.02, 15.81], [8.64, 0.73, 16.08], [7.69, 6.31, 16.12], [5.49, 3.3, 17.12], [6.44, 8.88, 17.16], [6.79, 4.58, 17.43], [8.51, 6.75, 17.78], [6.93, 1.95, 17.91], [7.74, 0.26, 18.2], [5.54, 6.6, 19.33], [4.72, 4.91, 19.62], [6.3, 0.11, 19.75], [4.59, 2.28, 20.1], [8.64, 7.42, 20.37], [7.69, 3.56, 20.41], [5.49, 0.55, 21.41], [6.44, 6.13, 21.45], [6.87, 1.79, 21.53], [8.55, 3.99, 22.12], [6.88, 8.57, 22.08], [7.79, 7.01, 22.3], [5.57, 4.2, 23.6], [5.53, 2.44, 23.65], [5.83, 7.33, 25.26], [5.47, 1.04, 25.77], [8.88, 4.7, 24.83], [7.36, 1.08, 25.88], [4.24, 7.8, 26.07], [6.56, 4.0, 25.71], [7.0, 8.95, 27.03], [0.62, 0.33, 26.99], [7.8, 5.86, 27.01], [8.19, 4.02, 26.49], [6.01, 6.99, 39.51], [6.9, 8.88, 39.57], [6.9, 8.88, 37.49], [6.01, 6.99, 37.49], [6.02, 6.99, 35.39], [6.9, 8.87, 35.39], [6.89, 8.86, 33.24], [6.02, 6.98, 33.28], [6.01, 6.99, 31.05], [6.9, 8.87, 31.19], [6.92, 8.89, 28.82], [6.04, 6.98, 29.04], [6.9, 4.15, 39.51], [7.78, 6.04, 39.57], [7.78, 6.04, 37.49], [6.9, 4.15, 37.49], [6.9, 4.15, 35.39], [7.78, 6.04, 35.39], [7.78, 6.06, 33.24], [6.89, 4.15, 33.28], [6.89, 4.18, 31.14], [7.78, 6.05, 31.2], [7.79, 6.08, 28.83], [6.89, 4.1, 29.02], [7.78, 1.32, 39.51], [8.66, 3.21, 39.57], [8.66, 3.21, 37.49], [7.78, 1.32, 37.49], [7.78, 1.32, 35.39], [8.66, 3.21, 35.39], [8.67, 3.21, 33.24], [7.78, 1.33, 33.28], [7.8, 1.29, 31.13], [8.67, 3.21, 31.16], [8.66, 3.19, 29.08], [7.78, 1.35, 29.05], [3.37, 6.04, 39.51], [4.25, 7.93, 39.57], [4.25, 7.93, 37.49], [3.37, 6.04, 37.49], [3.37, 6.04, 35.39], [4.25, 7.93, 35.39], [4.25, 7.92, 33.24], [3.37, 6.04, 33.28], [3.37, 6.05, 31.04], [4.25, 7.93, 31.23], [4.3, 7.97, 28.63], [3.33, 6.04, 29.01], [4.25, 3.21, 39.51], [5.13, 5.1, 39.57], [5.13, 5.1, 37.49], [4.25, 3.21, 37.49], [4.25, 3.21, 35.39], [5.13, 5.1, 35.39], [5.13, 5.11, 33.24], [4.26, 3.22, 33.28], [4.22, 3.2, 31.1], [5.12, 5.1, 31.14], [5.14, 5.03, 28.89], [4.24, 3.17, 29.03], [5.13, 0.38, 39.51], [6.01, 2.27, 39.57], [6.02, 2.27, 37.49], [5.13, 0.38, 37.49], [5.13, 0.38, 35.39], [6.02, 2.27, 35.39], [6.01, 2.26, 33.24], [5.14, 0.38, 33.29], [5.12, 0.35, 31.09], [6.02, 2.26, 31.17], [6.0, 2.25, 29.11], [5.15, 0.41, 29.03], [0.72, 5.1, 39.51], [1.6, 6.99, 39.57], [1.61, 6.99, 37.49], [0.72, 5.1, 37.49], [0.72, 5.1, 35.39], [1.61, 6.99, 35.39], [1.61, 7.0, 33.24], [0.72, 5.1, 33.29], [0.74, 5.12, 31.08], [1.61, 7.0, 31.21], [1.61, 7.04, 28.75], [0.7, 5.09, 29.05], [1.6, 2.27, 39.51], [2.49, 4.15, 39.57], [2.49, 4.16, 37.49], [1.6, 2.27, 37.49], [1.61, 2.27, 35.39], [2.49, 4.15, 35.39], [2.49, 4.16, 33.24], [1.6, 2.27, 33.29], [1.63, 2.25, 31.1], [2.48, 4.16, 31.22], [2.45, 4.13, 28.76], [1.6, 2.29, 29.02], [2.48, 8.88, 39.51], [3.37, 1.32, 39.57], [3.37, 1.32, 37.49], [2.49, 8.88, 37.49], [2.49, 8.87, 35.39], [3.37, 1.32, 35.39], [3.37, 1.31, 33.25], [2.49, 8.87, 33.29], [2.49, 8.89, 31.03], [3.37, 1.31, 31.23], [3.38, 1.34, 28.69], [2.5, 8.9, 29.01], [8.66, 7.93, 39.51], [0.72, 0.38, 39.57], [0.72, 0.38, 37.49], [8.66, 7.93, 37.49], [8.66, 7.93, 35.39], [0.72, 0.38, 35.39], [0.73, 0.37, 33.25], [8.66, 7.93, 33.29], [8.67, 7.93, 31.07], [0.74, 0.37, 31.22], [0.73, 0.42, 28.71], [8.67, 7.92, 29.05]], "largest_force_eV_per_A": 0.203}, "notes_on_the_results": {"warnings": ["The joined cell has rearranged, moving an atom of F in GeF₂ by 2.2 Å, and another search could end elsewhere.", "The crystals have begun to react or mix, and the values include that. These atoms have lost at least half of their shortest bonds to their own crystal, and are bonded to the other: 3 F of GeF₂ (from Ge to Al) and 1 Ge of GeF₂ (from F to Al)."]}, "run_times": ["structure search with the learned potential PET-MAD and D3 (240 atoms): 1,081 s on 16 vCPUs (AMD EPYC).", "r²SCAN+rVV10 potentials and edges of a bulk crystal in our DFT code (12 atoms): 6 s on 16 vCPUs (AMD EPYC).", "HSE06 band edges of a bulk crystal in our DFT code (12 atoms): 11 s on 16 vCPUs (AMD EPYC).", "r²SCAN+rVV10 relaxation of a slab in our DFT code, 8 runs (120 to 240 atoms): 120 to 3,413 s each on 16 vCPUs (Intel Xeon).", "r²SCAN+rVV10 single point of a slab in our DFT code, 2 runs (240 atoms): 214 to 229 s each on 60 vCPUs (AMD EPYC, Intel Xeon).", "r²SCAN+rVV10 single point of a slab in our DFT code, 3 runs (120 atoms): 74 to 196 s each on 16 vCPUs (Intel Xeon)."]}